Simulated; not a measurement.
{"material": "Pm-3m CuAu₃(111) on P-3m1 SrMg₂Sb₂(0001)", "family": "metals on semiconductors and insulators", "design": {"substrate": "SrMg2Sb2", "film": "CuAu3", "fit": 1}, "method": "One abrupt interface between two stoichiometric slabs in vacuum, at 0 K, with the film strained to the substrate. Indices are on the axes of each space group's standard setting. Each crystal was relaxed beforehand in r²SCAN+rVV10 in VASP. The learned potential PET-MAD ranked its faces and endings, and with D3 chose the arrangement, and but for magnetic metals and some other magnets set the film's thinning and inner displacements and each slab's far face, which DFT holds as they are. r²SCAN+rVV10 in our DFT code (PAW, 480 eV, dipole correction) relaxed up to 6 Å on each side of the interface, and the same atoms of each slab alone, for up to three pairs of endings. The values are those of the pair with the highest work of separation less the cost of its two cuts, which is the potential's less what the bare slabs gain in DFT. Band edges are those of the unstrained bulk crystals in HSE06, plus any spin–orbit shift from r²SCAN in VASP, lined up by the atoms' potentials in each slab's middle, and followed to the interface along any field there.", "check_against_measurements": {"summary": "The barriers were compared with published measurements on 249 pairs, whatever face was measured and with a pair's two barriers related by its measured gap, and were 0.45 eV off for electrons and 0.53 for holes (root mean square), with the largest misses on wide gaps. Their differences between two substrates under one metal beat predicting none, though for electrons only narrowly without the gaps of over 5 eV, but those between two metals on one substrate didn't: they were 0.44 eV off against 0.38, though 70% of those measured at 0.2 eV or more had the right sign. The works were compared with those of 62 pairs, mostly from liquid drops on ceramics or glass and then raised by 28% (the median by which the solid metals' calculated surface energies exceed their liquids' measured surface tensions), and were 0.76 J/m² too high on average, most of all on nitrides, SiC and diamond, and their differences were worse than predicting none (1.04 against 0.54 J/m²). The dipole is unchecked. Where two metals' barriers were calculated to differ by 0.65 eV or more, the measured difference was typically a third of that, so a ranking of metals is the calculation's, and may not hold in real contacts. The 25 electron barriers that were calculated at 0.6 eV or less, with 1.5 eV or more for holes, were 0.5 eV too low on average. About a fifth of the library was added after this comparison: most of its magnets, ordered alloys and semimetals, every crystal of over 24 atoms, and those with Pr, Nd or a noble gas. Eleven electron barriers with those metals, seven of them Cr's, were then 0.77 eV off, or 0.43 without Cr on BN, which was 2.2 eV too low. Three more were stopped unfinished.", "properties": {"electron barrier": {"bar": "missed, with an error in a change of substrate of 0.63 eV, against a bar of 0.40 and 1.31 for predicting no change", "least_change_taken_as_resolved": "0.65 eV"}, "hole barrier": {"bar": "missed, with an error in a change of substrate of 0.80 eV, against a bar of 0.40 and 1.71 for predicting no change", "least_change_taken_as_resolved": "0.8 eV"}}, "failed": {"a barrier's change between two metals on one substrate": "an error of 0.44 eV, against a bar of 0.40 and 0.38 for predicting no change", "work of separation": "an error in a change of 1.04 J/m², against a bar of 0.45 and 0.54 for predicting no change"}}, "known_limit": "Against measurements of liquid metals on crystals with a gap, this method's works of separation did worse than predicting no change. They are those of ideal, clean faces, and can be many times the measured ones, above all on diamond, SiC and nitrides.", "warnings": ["Nothing tests whether the two crystals would react, or whether this interface could be grown. Other faces, endings or oxygen contents can give very different values."], "substrate": {"formula": "SrMg2Sb2", "space_group": "P-3m1", "lattice_lengths_A": [4.714, 4.714, 7.824], "face": "(0001)", "cells_in_the_ending": 1, "outer_planes_before_relaxing": "Mg, Sb at 0.9 Å, Sr at 2.9 Å", "hse06_gap_eV": 1.29, "r2scan_rvv10_gap_without_spin_orbit_coupling_eV": 1.3, "spin_orbit_coupling_included": true, "bare_ionisation_energy_eV": 4.08, "bare_electron_affinity_eV": 2.78}, "film": {"formula": "CuAu3", "space_group": "Pm-3m", "lattice_lengths_A": [3.999, 3.999, 3.999], "face": "(111)", "cells_in_the_ending": 1, "outer_planes_before_relaxing": "CuAu₃, CuAu₃ at 2.3 Å", "note": "The lattice lengths are the unstrained crystal's, and the bare levels the strained film's.", "bare_work_function_eV": 5.32}, "fit": "3 cells of CuAu₃(111) on 4 of SrMg₂Sb₂(0001), with [11-2] along [11-20], in 77.0 Å² and 120 atoms; the film is strained by −3.8% and −3.8% in the plane and +4.5% along its normal", "values": {"electron_barrier_eV": 0.77, "hole_barrier_eV": 0.52, "work_of_separation_J_per_m2": 1.34, "shortest_distance_across_A": 2.64, "interface_dipole_eV": 1.76}, "standard_errors": {}, "definitions": {"electron_barrier_eV": "The substrate's conduction edge less the Fermi level.", "hole_barrier_eV": "The Fermi level less the substrate's valence edge.", "work_of_separation_J_per_m2": "The energy to part the interface into two relaxed slabs, with the film still strained.", "shortest_distance_across_A": "The shortest distance between an atom of the substrate and one of the film.", "interface_dipole_eV": "How far joining raises the film's levels against the substrate's, from where a common vacuum level puts them."}, "search": ["the learned potential PET-MAD, with D3's dispersion, relaxed 32 placings, and has a work of separation of 1.33 J/m² for this one", "SrMg₂Sb₂ ends, before relaxing and in one cell of its face, in Mg, Sb at 0.9 Å, Sr at 2.9 Å", "CuAu₃ ends, before relaxing and in one cell of its face, in CuAu₃, CuAu₃ at 2.3 Å"], "other_endings": [], "bonding": "shortest distance across 2.64 Å (Au–Mg, the film's atom first); contacts within 1.17 times their covalent radii and 0.7 Å of both atoms' shortest: Au–Mg 15.6 per nm² at 2.64–2.99 Å, Cu–Mg 5.2 per nm² at 2.68–3.10 Å, Cu–Sb 1.3 per nm² at 2.81 Å, Au–Sb 3.9 per nm² at 2.87–2.88 Å", "structure": {"cell_A": [[9.427, 0.0, 0.0], [-4.714, 8.164, 0.0], [0.0, 0.0, 48.0]], "symbols": "Mg Sb Sr Sb Mg Mg Sb Sr Sb Mg Mg Sb Sr Sb Mg Mg Sb Sr Sb Mg Mg Sb Sr Sb Mg Mg Sb Sr Sb Mg Mg Sb Sr Sb Mg Mg Sb Sr Sb Mg Mg Sb Sr Sb Mg Mg Sb Sr Sb Mg Mg Sb Sr Sb Mg Mg Sb Sr Sb Mg Cu Au Au Au Cu Au Au Au Cu Au Au Au Cu Au Au Au Cu Au Au Au Cu Au Au Au Cu Au Au Au Cu Au Au Au Cu Au Au Au Cu Au Au Au Cu Au Au Au Cu Au Au Au Cu Au Au Au Cu Au Au Au Cu Au Au Au", "substrate_atoms": 60, "positions_from_the_learned_potential_A": [[2.35, 1.36, 7.45], [-0.0, 2.72, 8.01], [0.0, 0.0, 10.11], [2.36, 1.36, 12.1], [-0.0, 2.72, 13.0], [2.36, 1.36, 15.0], [-0.0, 2.72, 15.9], [0.0, 0.0, 17.91], [2.36, 1.36, 19.93], [-0.0, 2.72, 20.82], [2.36, 1.36, 22.83], [-0.0, 2.72, 23.72], [9.41, 0.01, 25.71], [2.32, 1.38, 27.62], [-0.06, 2.71, 28.5], [-0.0, 5.45, 7.45], [-2.36, 6.81, 8.01], [-2.35, 4.08, 10.11], [-0.0, 5.44, 12.1], [-2.36, 6.8, 13.0], [-0.0, 5.44, 15.0], [-2.36, 6.8, 15.9], [-2.36, 4.08, 17.91], [-0.0, 5.44, 19.93], [-2.36, 6.8, 20.82], [-0.0, 5.44, 22.83], [-2.36, 6.8, 23.72], [-2.34, 4.1, 25.73], [0.01, 5.43, 27.8], [-2.39, 6.84, 28.51], [7.07, 1.36, 7.45], [4.71, 2.72, 8.01], [4.72, 0.0, 10.11], [7.07, 1.36, 12.1], [4.71, 2.72, 13.0], [7.07, 1.36, 15.0], [4.71, 2.72, 15.9], [4.71, -0.0, 17.91], [7.07, 1.36, 19.93], [4.71, 2.72, 20.82], [7.07, 1.36, 22.83], [4.71, 2.72, 23.72], [-0.02, 8.13, 25.73], [7.01, 1.37, 27.63], [4.68, 2.75, 28.55], [4.71, 5.45, 7.45], [2.35, 6.81, 8.01], [2.36, 4.08, 10.11], [4.71, 5.44, 12.1], [2.36, 6.8, 13.0], [4.71, 5.44, 15.0], [2.36, 6.8, 15.9], [2.36, 4.08, 17.91], [4.71, 5.44, 19.93], [2.36, 6.8, 20.82], [4.71, 5.44, 22.83], [2.36, 6.8, 23.72], [2.33, 4.1, 25.72], [4.7, 5.46, 27.62], [2.35, 6.83, 28.52], [-0.71, 7.68, 40.31], [1.64, 3.6, 40.55], [1.64, 0.87, 40.55], [4.01, 2.23, 40.55], [5.57, 2.23, 38.05], [3.21, 0.88, 38.03], [3.21, 3.59, 38.03], [0.87, 7.68, 38.03], [2.43, 2.23, 35.62], [0.07, 6.31, 35.62], [4.79, 0.87, 35.62], [-2.28, 7.67, 35.62], [-0.69, 7.67, 33.22], [1.67, 3.6, 33.22], [1.71, 0.84, 33.22], [4.01, 2.18, 33.17], [5.62, 2.2, 30.98], [3.24, 0.86, 30.27], [-1.47, 6.33, 30.93], [0.87, 7.69, 30.79], [-0.71, 2.24, 40.31], [-3.07, 6.32, 40.55], [6.35, 3.59, 40.55], [-0.7, 4.96, 40.55], [0.86, 4.96, 38.05], [-1.5, 3.6, 38.03], [-1.5, 6.31, 38.03], [0.87, 2.23, 38.03], [-2.28, 4.95, 35.62], [0.07, 0.87, 35.62], [0.07, 3.59, 35.62], [7.14, 2.23, 35.62], [-0.71, 2.24, 33.22], [-3.12, 6.27, 33.2], [6.33, 3.61, 33.15], [-0.71, 4.93, 33.24], [0.86, 4.95, 30.49], [-1.47, 3.56, 30.8], [7.98, 0.82, 30.3], [0.87, 2.19, 30.92], [4.0, 4.96, 40.31], [6.35, 0.88, 40.55], [1.64, 6.31, 40.55], [4.01, 7.68, 40.55], [-3.85, 7.68, 38.05], [3.21, 6.32, 38.03], [7.93, 0.87, 38.03], [5.58, 4.95, 38.03], [2.43, 7.67, 35.62], [4.79, 3.59, 35.62], [4.79, 6.31, 35.62], [2.43, 4.95, 35.62], [4.0, 4.94, 33.26], [6.4, 0.88, 33.18], [1.64, 6.32, 33.22], [4.01, 7.74, 33.18], [-3.82, 7.66, 30.96], [3.29, 6.26, 30.93], [3.25, 3.58, 30.79], [5.63, 4.93, 30.27]], "relaxed_positions_A": [[2.35, 1.36, 7.45], [-0.0, 2.72, 8.01], [0.0, 0.0, 10.11], [2.36, 1.36, 12.1], [0.0, 2.72, 13.0], [2.36, 1.36, 15.0], [0.0, 2.72, 15.9], [0.0, 0.0, 17.91], [2.36, 1.36, 19.93], [0.0, 2.72, 20.82], [2.36, 1.36, 22.83], [0.0, 2.72, 23.72], [9.41, 0.01, 25.69], [2.33, 1.38, 27.66], [-0.05, 2.71, 28.51], [-0.0, 5.45, 7.45], [-2.36, 6.81, 8.01], [-2.35, 4.08, 10.11], [0.0, 5.44, 12.1], [-2.36, 6.8, 13.0], [0.0, 5.44, 15.0], [-2.36, 6.8, 15.9], [-2.36, 4.08, 17.91], [0.0, 5.44, 19.93], [-2.36, 6.8, 20.82], [0.0, 5.44, 22.83], [-2.36, 6.8, 23.72], [-2.34, 4.1, 25.71], [0.02, 5.43, 27.8], [-2.37, 6.84, 28.52], [7.07, 1.36, 7.45], [4.71, 2.72, 8.01], [4.72, 0.0, 10.11], [7.07, 1.36, 12.1], [4.71, 2.72, 13.0], [7.07, 1.36, 15.0], [4.71, 2.72, 15.9], [4.71, 0.0, 17.91], [7.07, 1.36, 19.93], [4.71, 2.72, 20.82], [7.07, 1.36, 22.83], [4.71, 2.72, 23.72], [-0.01, 8.14, 25.71], [7.01, 1.38, 27.67], [4.67, 2.76, 28.57], [4.71, 5.45, 7.45], [2.35, 6.81, 8.01], [2.36, 4.08, 10.11], [4.71, 5.44, 12.1], [2.36, 6.8, 13.0], [4.71, 5.44, 15.0], [2.36, 6.8, 15.9], [2.36, 4.08, 17.91], [4.71, 5.44, 19.93], [2.36, 6.8, 20.82], [4.71, 5.44, 22.83], [2.36, 6.8, 23.72], [2.35, 4.09, 25.71], [4.73, 5.47, 27.66], [2.36, 6.83, 28.51], [-0.73, 7.65, 40.33], [1.62, 3.57, 40.57], [1.62, 0.83, 40.57], [3.99, 2.2, 40.57], [5.55, 2.2, 38.07], [3.19, 0.84, 38.06], [3.19, 3.55, 38.06], [0.84, 7.64, 38.06], [2.41, 2.2, 35.64], [0.05, 6.28, 35.64], [4.76, 0.84, 35.64], [-2.31, 7.64, 35.64], [-0.7, 7.66, 33.25], [1.66, 3.59, 33.24], [1.7, 0.83, 33.25], [4.0, 2.19, 33.21], [5.6, 2.22, 31.02], [3.23, 0.88, 30.34], [-1.47, 6.35, 30.95], [0.87, 7.69, 30.79], [-0.73, 2.2, 40.33], [-3.1, 6.29, 40.57], [6.33, 3.55, 40.57], [-0.73, 4.92, 40.57], [0.84, 4.92, 38.07], [-1.52, 3.56, 38.06], [-1.52, 6.28, 38.06], [0.84, 2.2, 38.06], [-2.31, 4.92, 35.64], [0.05, 0.84, 35.64], [0.05, 3.56, 35.64], [7.12, 2.2, 35.64], [-0.72, 2.23, 33.27], [-3.12, 6.27, 33.24], [6.33, 3.6, 33.19], [-0.72, 4.92, 33.27], [0.85, 4.95, 30.44], [-1.48, 3.56, 30.81], [7.96, 0.83, 30.33], [0.85, 2.2, 30.95], [3.98, 4.93, 40.33], [6.33, 0.85, 40.57], [1.62, 6.28, 40.57], [3.99, 7.64, 40.57], [-3.88, 7.64, 38.07], [3.19, 6.29, 38.06], [7.9, 0.83, 38.06], [5.56, 4.92, 38.06], [2.41, 7.64, 35.64], [4.76, 3.56, 35.64], [4.76, 6.28, 35.64], [2.41, 4.92, 35.64], [3.99, 4.93, 33.29], [6.39, 0.87, 33.22], [1.63, 6.32, 33.26], [4.0, 7.72, 33.21], [-3.84, 7.66, 31.0], [3.26, 6.27, 30.95], [3.27, 3.59, 30.83], [5.62, 4.95, 30.34]], "largest_force_eV_per_A": 0.025}, "run_times": ["structure search with the learned potential PET-MAD and D3 (120 atoms): 102 s on 16 vCPUs (Intel Xeon).", "r²SCAN+rVV10 potentials and edges of a bulk crystal in our DFT code (5 atoms): 6 s on 16 vCPUs (AMD EPYC).", "HSE06 band edges of a bulk crystal in our DFT code (5 atoms): 12 s on 16 vCPUs (AMD EPYC).", "r²SCAN+rVV10 relaxation of a slab in our DFT code, 3 runs (60 to 120 atoms): 51 to 223 s each on 16 vCPUs (AMD EPYC, Intel Xeon).", "r²SCAN+rVV10 single point of a slab in our DFT code, 3 runs (60 to 120 atoms): 72 to 486 s each on 16 vCPUs (AMD EPYC, Intel Xeon)."]}